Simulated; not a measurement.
{"material": "amorphous Si₁₁Sb₉S₈₀", "family": "chalcogenide glasses", "design": {"Ge": 0, "As": 0, "Sb": 9, "Si": 11, "Ga": 0, "chalcogens": {"S": 100}}, "nominal_atomic_percent": {"Si": 11, "Sb": 9, "S": 80.0}, "method": "One small cell of this glass. Two learned potentials were used, both NEPs fitted to r²SCAN-D3. The second is the first, fitted further with 1,739 structures of Sb with S, Se or Te. The second quenched this cell from the melt, at the density of its own larger glasses. The first's quench, which is also among the runs, only gave the glass's own record its density. r²SCAN-D3 in the DFT code relaxed the atoms without spin, with the volume held, and HSE06 was run on the result. A gap lies between a cell's highest filled and lowest empty levels at Γ. The gap without tail states leaves about four orbitals per hundred atoms out of each band. The formation energy is from the elements' crystals, with no correction. The quench is many orders of magnitude faster than any real melt's, and the glass has no hydrogen or pores, so a deposited film may be denser or lighter. This composition may crystallise or unmix when it is really melted. The potentials' structures are approximate, which can leave the gaps a little too narrow, and the second's haven't been compared with measurements. No glass with Sb and without Ge was compared with measurements.", "check_against_measurements": "None of these values has been checked against measurements.", "atoms_in_the_cell": {"S": 63, "Sb": 6, "Si": 9}, "shows_crystalline_order": false, "formation_energy_ev_per_atom": -0.233, "r2scan_gap_ev": null, "r2scan_gap_without_tail_states_ev": 2.513, "hse06_gap_ev": null, "hse06_gap_without_tail_states_ev": 3.235, "relaxation": {"converged": true, "largest_force_left_ev_per_angstrom": 0.064}, "structure_from_the_learned_potential": {"cubic_cell_side_angstrom": 13.026, "positions_angstrom": {"S": [[8.118, 8.335, 10.867], [11.44, 7.447, 9.255], [5.361, 9.283, 0.048], [8.553, 5.988, 0.261], [11.946, 7.21, 0.919], [1.853, 0.454, 5.94], [7.425, 0.964, 1.688], [10.406, 4.164, 4.648], [5.354, 6.26, 11.848], [12.077, 1.393, 0.5], [4.72, 11.117, 0.529], [1.663, 8.488, 4.53], [3.099, 6.922, 8.839], [2.146, 9.783, 10.857], [6.114, 1.182, 11.603], [11.46, 3.179, 6.11], [3.441, 11.39, 3.616], [10.815, 0.081, 4.321], [10.17, 6.085, 5.319], [2.021, 2.829, 12.463], [7.574, 2.859, 2.46], [12.818, 11.256, 7.255], [2.215, 6.602, 5.159], [9.157, 2.946, 12.374], [6.545, 11.038, 6.063], [0.434, 3.456, 5.672], [1.032, 1.819, 4.601], [9.407, 12.776, 12.004], [12.927, 6.915, 10.566], [0.646, 5.086, 10.059], [12.344, 7.954, 7.466], [11.839, 9.862, 3.114], [1.764, 5.394, 8.356], [12.58, 6.438, 2.737], [8.93, 0.29, 5.132], [8.55, 5.982, 6.601], [5.0, 1.25, 8.376], [12.119, 10.501, 12.607], [8.073, 7.603, 1.419], [5.129, 11.52, 2.537], [8.301, 0.31, 8.898], [2.346, 2.506, 1.461], [9.68, 10.03, 6.349], [0.233, 0.779, 10.233], [2.022, 12.592, 12.907], [2.516, 11.491, 9.704], [8.411, 10.593, 3.129], [4.718, 4.573, 4.074], [11.526, 1.939, 10.094], [8.094, 2.179, 8.019], [0.806, 11.767, 5.521], [0.646, 9.456, 7.809], [4.249, 1.842, 1.73], [4.957, 8.001, 3.445], [5.777, 11.193, 9.928], [4.884, 6.186, 8.234], [4.147, 11.06, 8.655], [0.993, 5.083, 2.345], [7.793, 5.068, 9.987], [6.351, 2.058, 7.003], [7.261, 7.368, 5.841], [2.681, 6.111, 1.699], [1.683, 9.357, 1.17]], "Sb": [[7.614, 9.273, 7.419], [10.437, 11.738, 2.318], [7.844, 9.566, 12.95], [5.45, 4.021, 1.796], [5.413, 4.585, 10.057], [3.866, 9.426, 5.111]], "Si": [[0.725, 1.122, 12.267], [10.656, 1.514, 11.961], [12.584, 9.228, 1.265], [3.662, 6.362, 3.618], [6.341, 0.221, 9.686], [1.235, 10.675, 12.593], [7.969, 1.205, 12.647], [7.446, 6.453, 11.521], [8.432, 11.245, 5.135]]}}, "structure_relaxed_by_dft": {"cubic_cell_side_angstrom": 13.026, "positions_angstrom": {"S": [[8.188, 8.473, 11.284], [11.928, 7.401, 9.138], [5.151, 9.477, 0.386], [8.053, 5.637, 0.111], [11.577, 7.877, 0.604], [1.934, 0.383, 6.648], [7.485, 0.98, 1.685], [11.144, 4.311, 4.444], [5.18, 6.605, 11.248], [12.335, 0.85, 0.321], [5.112, 11.419, 1.075], [1.31, 8.405, 4.431], [3.205, 7.094, 8.212], [2.538, 9.544, 10.462], [6.401, 2.246, 11.673], [11.262, 2.822, 5.853], [3.466, 11.351, 3.943], [10.353, 12.843, 4.265], [11.083, 6.081, 5.549], [1.994, 2.833, 12.382], [7.281, 2.816, 2.616], [12.214, 11.547, 6.828], [1.735, 6.414, 4.848], [9.667, 3.042, 12.836], [6.491, 10.058, 6.048], [13.023, 3.061, 6.866], [1.535, 2.199, 5.79], [9.23, 12.988, 11.834], [0.117, 6.754, 10.631], [1.161, 5.082, 9.851], [0.091, 8.547, 7.885], [12.41, 10.734, 2.582], [1.725, 5.639, 7.987], [12.379, 6.765, 2.187], [8.533, 12.587, 5.202], [9.522, 5.844, 6.825], [4.373, 1.487, 9.06], [12.414, 10.64, 11.914], [7.097, 6.89, 1.431], [5.338, 11.459, 3.102], [7.787, 0.933, 8.618], [2.154, 2.474, 1.413], [9.611, 9.599, 7.071], [0.22, 0.918, 9.977], [2.453, 12.566, 12.155], [3.253, 10.984, 9.147], [9.016, 9.514, 3.626], [4.351, 4.386, 3.966], [11.632, 2.221, 10.212], [6.953, 2.486, 7.494], [0.857, 11.954, 5.671], [12.925, 10.545, 8.462], [3.935, 1.53, 1.76], [4.792, 7.817, 3.805], [5.988, 11.927, 10.896], [4.947, 6.319, 7.45], [5.275, 10.88, 9.238], [0.785, 5.512, 1.469], [7.907, 5.332, 9.709], [5.128, 1.686, 7.107], [7.786, 6.537, 5.936], [2.674, 6.396, 1.464], [1.821, 9.44, 0.699]], "Sb": [[7.507, 8.393, 7.585], [10.05, 11.341, 2.341], [7.574, 9.165, 0.528], [5.109, 3.702, 1.733], [5.483, 4.91, 9.478], [3.462, 9.26, 5.307]], "Si": [[0.947, 1.012, 11.978], [10.796, 1.449, 12.014], [12.739, 9.67, 0.784], [3.4, 6.238, 3.506], [6.187, 0.851, 10.056], [1.527, 10.645, 12.002], [8.145, 1.56, 12.755], [7.298, 6.541, 11.348], [8.505, 10.452, 5.473]]}}, "notes_on_the_results": {"why_null": "Values of r2scan_gap_ev and hse06_gap_ev that aren't known to be sound are left out."}, "run_times": ["the first learned potential's quench at 0.5 K/ps in LAMMPS, 4 melts to a run, 4 runs (400 atoms): 7,112 to 7,211 s each on 4 vCPUs (AMD EPYC).", "the second learned potential's quench at 0.5 K/ps in LAMMPS, 16 melts to a run: 6,176 s on 16 vCPUs (AMD EPYC).", "the second learned potential's quench of small cells in LAMMPS, 6 cells to a run: 150 s on 8 vCPUs (AMD EPYC).", "r²SCAN-D3 relaxation of the atoms in the DFT code, 6 cells to a run: 359 s on 16 vCPUs (Intel Xeon).", "HSE06 single point, 6 cells to a run: 82 s on 16 vCPUs (AMD EPYC).", "r²SCAN-D3 single point, 6 cells to a run: 29 s on 16 vCPUs (AMD EPYC)."]}